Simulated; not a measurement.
{"reaction": "Si(OCH3)3(OH) + H2O → Si(OCH3)2(OH)2 + CH3OH", "what": "Protolysis in the gas: the OH of H2O takes the place of CH3O on Si, and that leaves with its H.", "about": "One reaction of two uncharged molecules in the gas. The first is a precursor for atomic layer or chemical vapour deposition, a fragment of one or the product of its earlier exchanges, and the other a co-reactant, etchant, by-product or radical that it may meet. Such reactions run where doses overlap, and are only analogues of those on a surface. The reaction was listed by rule, so the same pair may react faster in another way, and its molecules may never have been made. Each is taken as a monomer, though some, such as BH3 and many of Al's, dimerise. Formulas show which atoms are joined, and no multiple bonds.", "method": {"program": "PySCF 2.15.1, in Gaussian basis sets with density fitting. Elements beyond Kr have scalar-relativistic core potentials, and lighter ones no relativity.", "search": "The learned potential OrbMol-v2 searched each molecule's shapes, conformers and spins. It sought the path from random guesses with the bonds half made, and by drawing the free molecules together, and followed each saddle down on both sides. Isomers of one complex are taken to interconvert freely.", "structures": "The lowest few forms of each molecule and the lowest path's saddles were relaxed in ωB97X-D3(BJ), in def2-TZVP with def2-SVP on C and H. So were that path's intermediates, and the reactants' complex and the deepest one where the potential binds them by over 34 kJ/mol, in one whole spin. That functional also gave the harmonic vibrations (by finite differences), the dipoles, the Mayer bond orders and the Hirshfeld charges, whose free atoms are spherical, spin-restricted Hartree–Fock ones.", "energies": "Single points on those structures in def2-TZVPD, with no counterpoise correction. ωB97M-V is the main method, and each molecule has the spin that is lowest in it. Open shells are unrestricted, and so is a singlet saddle, pair's complex or molecule with a partly filled d shell, where ωB97X-D3(BJ) finds that lower. Those states were tested for stability only in that functional, from which the others start. The d⁰ molecules of Cr, Ru and Os were tested too, unless a doubt says otherwise, but are taken as open shells only where all four functionals prefer that by 8 kJ/mol or more, since exact exchange favours it. Other singlet molecules are restricted and untested. r²SCAN has no exact exchange, and usually puts barriers too low. Spin–orbit coupling is left out, but for the levels of free O, OH and halogen atoms, which are from separate first-order PBE0 runs in our DFT code.", "CCSD(T)": "On restricted Hartree–Fock orbitals with a frozen core, in def2-TZVPP, plus MP2's change on going to def2-QZVPP. It isn't extrapolated to a complete basis. Transition metals' outer s and p shells, and the d shells of Ga to Br and In to I, are correlated in these valence bases with no counterpoise correction, which overbinds their saddles and complexes (by up to 26 kJ/mol, or 39%, in a few tests in MP2).", "thermal_terms": "Ideal gases at 1 bar, of rigid rotors with unscaled harmonic vibrations, each in one conformer. The entropy of modes under about 100 cm⁻¹ is damped by Grimme's formula. All the methods share these terms.", "rates": "Transition-state theory from the free reactants over each saddle, with Eckart's tunnelling. That is in series with their meeting, as hard spheres 5 Å across, and with the products' parting, by detailed balance with such a meeting (or for a single product, with its falling apart at kT/h). They're forward rates, in the limit of high pressure, with any complex in a steady state. An error of 10 kJ/mol changes one eightfold at 300 °C. The shared entropies' error can be tenfold too, and isn't in the spread."}, "known_errors": ["Against measurements on small molecules, ωB97M-V missed three of our five marks. Its reaction enthalpies are off by 7 kJ/mol on average (8%) in 27 cases with no transition metal, which passed, and by 20 (24%) in 14 with one, which missed. Its 16 rates of abstraction are off threefold on average, which passed. Its 12 other rates are off twentyfold, and their changes between like cases by 106%, which missed. The worst are its only two of transition metals: Ti(NMe2)4 with NH3 is ten million times too slow, for no known reason, and Fe(CO)4 with H2, which changes spin, 20,000 times too fast. Its 20 activation energies are off by 7 kJ/mol (42%), which missed. In that order CCSD(T), which lacks that Ti case, is off by 6%, 16%, elevenfold, eightfold and 21%. Four more cases have no calculated rate. Nearly all the rates are of silanes and germanes, and none is of Mo, W, Ru, Rh or Ir, nor of an exchange between centres, a silylation, an addition to an oxo or a transfer of O.", "In 47 random cases with a rate, most of them small, a separate search from other random starts gave one over ten times higher in 1 (2%), by 300,000 times, and over ten times lower in 2.", "DFT refines only the potential's lowest saddle for a stage, unless that fails. "], "molecules": {"Si(OCH3)3(OH)": {"spin": "singlet", "reacting_bonds": ["Si–O 1.63 Å, order 1.21"], "charges_e": ["Si +0.55"], "dipole_D": 0.35, "symmetry_number": 1}, "H2O": {"spin": "singlet", "reacting_bonds": ["H–O 0.96 Å, order 1.00"], "dipole_D": 2.05, "symmetry_number": 2}, "Si(OCH3)2(OH)2": {"spin": "singlet", "reacting_bonds": ["Si–O 1.64 Å, order 1.26"], "charges_e": ["Si +0.56"], "dipole_D": 0.19, "symmetry_number": 1}, "CH3OH": {"spin": "singlet", "reacting_bonds": ["H–O 0.96 Å, order 0.98"], "dipole_D": 1.78, "symmetry_number": 1}}, "reaction_enthalpy_at_298_K_kJ_mol": {"ωB97M-V": 3.6, "PW6B95-D3(BJ)": 2.3, "PBE0-D3(BJ)": 2.4, "r²SCAN-D4": 2.5, "CCSD(T)": 4.3, "range": "2.0 kJ/mol, of values near zero", "signs": "agree"}, "of_which_zero_point_kJ_mol": 4.3, "reaction_entropy_at_298_K_J_mol_K": 13.3, "ωB97M-V_reaction_free_energy_at_1_bar_kJ_mol": {"100 °C": -1.9, "200 °C": -3.9, "300 °C": -6.1, "400 °C": -8.3}, "paths": [{"whole_spin": "singlet", "tries": 224, "path": "The lowest found. A lower one may exist.", "stages": [{"saddle_between": "the reactants' complex and the products' complex, by descents on the potential, whose saddle is like this one", "imaginary_mode_cm-1": "809i", "enthalpy_over_the_free_reactants_at_298_K_kJ_mol": {"ωB97M-V": 78.4, "PW6B95-D3(BJ)": 79.4, "PBE0-D3(BJ)": 75.4, "r²SCAN-D4": 69.3, "CCSD(T)": 85.4, "range": "16.1 kJ/mol, 21% of their mean size", "signs": "agree"}, "of_which_zero_point_kJ_mol": 6.9, "entropy_at_298_K_J_mol_K": -182.7, "parting": ["Si–O 1.83 Å, order 0.71", "H–O 1.31 Å, order 0.37"], "forming": ["Si–O 1.90 Å, order 0.83", "H–O 1.13 Å, order 0.56"], "charge_on_the_first_reactants_atoms_e": -0.01, "structure_Å": "C 0.00 0.00 0.00; H 0.96 0.02 -0.53; H -0.81 0.32 -0.67; H -0.19 -1.03 0.35; O 0.07 0.91 1.10; Si 1.24 0.67 2.48; O 1.76 2.04 3.22; H 1.11 2.40 3.83; O 1.24 -0.84 3.15; C 2.31 -1.77 3.07; H 3.26 -1.32 3.40; H 2.45 -2.12 2.03; H 2.07 -2.62 3.71; O 2.54 0.45 1.46; C 3.13 1.51 0.74; H 2.38 2.06 0.14; H 3.61 2.24 1.42; H 3.89 1.10 0.06; O -0.48 0.90 3.24; H -0.72 0.10 3.72; H -0.68 0.86 1.94"}], "lowest_complexes_found": [{"what": "the products' complex", "enthalpy_over_the_free_reactants_at_298_K_kJ_mol": {"ωB97M-V": -30.7, "PW6B95-D3(BJ)": -28.6, "PBE0-D3(BJ)": -32.4, "r²SCAN-D4": -34.0, "range": "5.4 kJ/mol, 17% of their mean size", "signs": "agree"}, "entropy_at_298_K_J_mol_K": -141.0, "parting": ["Si–O 3.36 Å, order 0.03", "H–O 2.74 Å, order 0.00"], "forming": ["Si–O 1.62 Å, order 1.33", "H–O 0.97 Å, order 0.95"], "charge_on_the_first_reactants_atoms_e": 0.04}, {"what": "the reactants' complex", "enthalpy_over_the_free_reactants_at_298_K_kJ_mol": {"ωB97M-V": -30.8, "PW6B95-D3(BJ)": -28.1, "PBE0-D3(BJ)": -32.0, "r²SCAN-D4": -33.1, "range": "5.0 kJ/mol, 16% of their mean size", "signs": "agree"}, "entropy_at_298_K_J_mol_K": -136.3, "parting": ["Si–O 1.65 Å, order 1.09", "H–O 0.98 Å, order 0.97"], "forming": ["Si–O 3.41 Å, order 0.04", "H–O 1.95 Å, order 0.04"], "charge_on_the_first_reactants_atoms_e": -0.03}]}], "rates": {"°C": [100, 200, 300, 400], "log10_rate_constant_cm3_per_molecule_and_s": {"ωB97M-V": [-26.7, -24.2, -22.5, -21.3], "PW6B95-D3(BJ)": [-26.8, -24.3, -22.6, -21.3], "PBE0-D3(BJ)": [-26.2, -23.8, -22.2, -21.0], "r²SCAN-D4": [-25.4, -23.2, -21.6, -20.6], "CCSD(T)": [-27.6, -24.9, -23.1, -21.8], "range": [2.2, 1.7, 1.5, 1.2]}, "ωB97M-V_log10_chance_per_collision": [-17.4, -14.9, -13.3, -12.1], "ωB97M-V_limited_at_300_°C_by": "a saddle", "ωB97M-V_tunnelling_factor_at_the_highest_saddle": [1.6, 1.3, 1.2, 1.1]}, "run_times": ["search over shapes, conformers and spins, with the learned potential OrbMol-v2, 4 runs (3 to 18 atoms): 12 to 62 s each on 4 vCPUs (AMD EPYC, Intel Xeon).", "ωB97X-D3(BJ) relaxations and vibrations, and single points in four functionals, in PySCF, 2 runs (15 to 18 atoms): 817 to 966 s each on 8 vCPUs (AMD EPYC, Intel Xeon).", "ωB97X-D3(BJ) relaxations and vibrations, and single points in four functionals, in PySCF, 2 runs (3 to 6 atoms): 18 to 31 s each on 4 vCPUs (AMD EPYC).", "search for a reaction's path, with the learned potential OrbMol-v2, 2 runs (21 atoms): 788 to 1,080 s each on 16 vCPUs (AMD EPYC).", "ωB97X-D3(BJ) saddle search and vibrations, and single points in four functionals, in PySCF (21 atoms): 1,261 s on 8 vCPUs (AMD EPYC).", "ωB97X-D3(BJ) relaxation of a complex, its vibrations, and single points in four functionals, in PySCF, 2 runs (21 atoms): 1,489 to 1,541 s each on 8 vCPUs (AMD EPYC).", "CCSD(T) in a triple-zeta basis, and MP2 in that and a quadruple-zeta one, in PySCF, 2 runs (18 to 21 atoms): 5,583 to 6,076 s each on 32 vCPUs (AMD EPYC, Intel Xeon).", "CCSD(T) in a triple-zeta basis, and MP2 in that and a quadruple-zeta one, in PySCF, 2 runs (3 to 6 atoms): 5 to 21 s each on 4 vCPUs (AMD EPYC).", "CCSD(T) in a triple-zeta basis, and MP2 in that and a quadruple-zeta one, in PySCF (15 atoms): 1,183 s on 16 vCPUs (AMD EPYC)."]}